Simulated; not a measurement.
{"formula": "Bi2MgO4", "space_group": "P4_2/mbc", "property": "effective masses", "method": {"name": "r²SCAN without spin–orbit coupling or phonons, as the bare bands' conductivity masses, averaged over each edge's carriers at 300 K", "program": "The DFT code and BoltzTraP2 26.3.1", "known_error": "In our tests against HSE06 with spin–orbit coupling, r²SCAN's mean masses were 8% off for the electrons of 12 semiconductors and 13% off for the holes of nine, which were mostly too light."}, "notes": ["A carrier's mass is the harmonic mean over directions.", "The distance to the next band is the least at one k-point, among the states within 0.1 eV of the edge.", "Spin–orbit coupling on its heavy atoms can change the masses markedly.", "The remaining notes are on the crystal's structure and ground state.", "With spin–orbit coupling a gap in r²SCAN is usually too narrow, so it needn't be nearer the real one than the gap without."], "caution": "The crystal's structure or ground state is in some doubt; see the notes after the results.", "structure": {"cell": {"a": 8.553, "c": 6.183}, "sites": [["Bi", "8h", 0.1612, 0.1697, 0], ["Mg", "4d", 0, 0.5, 0.25], ["O", "8g", 0.173, 0.673, 0.25], ["O", "8h", 0.1392, 0.4085, 0]], "relaxed_in": "r²SCAN", "starting_structure": "a guess, made by putting other elements into another crystal's structure, and relaxing or resizing it with learned potentials"}, "values": {"electron_mass_mₑ": 1.3, "electron_masses_by_direction_mₑ": {"in the ab plane": 3.9, "along c": 0.58}, "electron_density_of_states_mass_mₑ": 2.5, "effective_density_of_conduction_states_at_300_K_per_cm3": 9.9e+19, "conduction_bottom_at": "Γ", "distance_to_the_next_conduction_band_eV": 0.0, "hole_mass_mₑ": 2.1, "hole_masses_by_direction_mₑ": {"in the ab plane": 1.7, "along c": 4.5}, "hole_density_of_states_mass_mₑ": 4.6, "effective_density_of_valence_states_at_300_K_per_cm3": 2.5e+20, "valence_top_at": "Γ", "distance_to_the_next_valence_band_eV": 0.0}, "ground_state": {"method": "r²SCAN", "program": "dft", "energy_above_hull_meV_per_atom": 10, "magnetic_order": "none"}, "notes_on_the_results": {"notes": ["Two bands meet at the valence top.", "The remaining notes are on the crystal's structure and ground state.", "Learned potentials relaxed some other structures of this formula and put them higher, and DFT didn't calculate them, so one may still be lower.", "Without spin–orbit coupling, a wide gap in r²SCAN of an oxide of Bi is typically within about 10% of the measured edge of absorption."]}, "run_times": {"this_property": ["r²SCAN single point with band energies, 6 runs (28 atoms, 24 k-points): from 13 s (bands at 24 k-points) to 56 s (bands at 320 k-points) on 16 vCPUs (AMD EPYC), summing to 3.9 min.", "r²SCAN single point with band energies (28 atoms, 24 k-points, bands at 1 k-point): 19 s on 4 vCPUs (AMD EPYC).", "BoltzTraP2, band interpolation and Boltzmann transport (28 atoms, 6 bands, 556 irreducible k-points): 14 s on 4 vCPUs (Intel Xeon).", "Together these used 64 vCPU-minutes."]}}